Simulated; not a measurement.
{"formula": "YMg3P3", "space_group": "P6_3/mmc", "property": "Bader charges", "method": {"name": "r²SCAN, with Bader's analysis of the density", "program": "our DFT code", "known_error": "In our tests on over 100 crystals, our DFT code's and VASP's mean charges of an element differed by 0.01 e in the median, and by about 0.3 e at most, in perchlorates, where our DFT code's match a calculation with all the electrons."}, "notes": ["Sites are numbered by element in the order of the structure's list, and are given only where an element's atoms differ by 0.05 e or more.", "A Bader charge is not an oxidation state: in a salt it's usually smaller, and in an alloy it also counts how the atoms share the space.", "Our own script averages the atoms' charges, and gives any maximum of the density on a bond between two like atoms of a non-metal or metalloid to those atoms.", "The remaining notes are on the crystal's structure and ground state.", "The gap in r²SCAN is typically 20 to 30% too narrow, by our tests."], "values": {"mean_charges_e": {"Y": 1.9, "Mg": 1.62, "P": -2.25}, "charges_of_unlike_sites_e": {"P1": -2.4, "P2": -2.18}, "mean_basin_volumes_Å3": {"Y": 15.5, "Mg": 6.7, "P": 39.9}}, "structure": {"cell": {"a": 4.167, "c": 20.64}, "sites": [["Y", "2a", 0, 0, 0], ["Mg", "2c", "1/3", "2/3", 0.25], ["Mg", "4f", "1/3", "2/3", 0.6296], ["P", "2d", "1/3", "2/3", 0.75], ["P", "4f", "1/3", "2/3", 0.0785]], "relaxed_in": "r²SCAN", "starting_structure": "a guess, made by putting other elements into another crystal's structure, and relaxing or resizing it with learned potentials"}, "ground_state": {"method": "r²SCAN", "program": "our DFT code", "energy_above_hull_meV_per_atom": 52, "magnetic_order": "none"}, "run_times": {"this_property": ["Our DFT code, r²SCAN single point with Bader charges (14 atoms, 162 k-points): 16 s on 4 vCPUs (AMD EPYC)."]}}